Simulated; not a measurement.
{"formula": "CaIr2As2", "space_group": "P3_221", "property": "Bader charges", "method": {"name": "r²SCAN, with Bader's analysis of the density", "program": "our DFT code", "known_error": "In our tests on over 100 crystals, our DFT code's and VASP's mean charges of an element differed by 0.01 e in the median, and by about 0.3 e at most, in perchlorates, where our DFT code's match a calculation with all the electrons."}, "notes": ["Sites are numbered by element in the order of the structure's list, and are given only where an element's atoms differ by 0.05 e or more.", "A Bader charge is not an oxidation state: in a salt it's usually smaller, and in an alloy it also counts how the atoms share the space.", "Our own script averages the atoms' charges, and gives any maximum of the density on a bond between two like atoms of a non-metal or metalloid to those atoms.", "The values leave out spin–orbit coupling."], "caution": "The crystal's structure or ground state is in some doubt; see the notes after the results.", "structure": {"cell": {"a": 6.856, "c": 7.332}, "sites": [["Ca", "3a", 0.3951, 0, "2/3"], ["Ir", "3a", 0.8683, 0, "2/3"], ["Ir", "3b", 0.4773, 0, "1/6"], ["As", "6c", 0.1088, 0.7682, 0.0447]], "relaxed_in": "r²SCAN", "starting_structure": "a guess, made by putting other elements into another crystal's structure, and relaxing or resizing it with learned potentials"}, "values": {"mean_charges_e": {"Ca": 1.48, "Ir": -0.62, "As": -0.12}, "charges_of_unlike_sites_e": {"Ir1": -0.58, "Ir2": -0.66}, "mean_basin_volumes_Å3": {"Ca": 14.4, "Ir": 23.4, "As": 19.2}}, "ground_state": {"method": "r²SCAN", "program": "our DFT code", "energy_above_hull_meV_per_atom": 58, "magnetic_order": "none"}, "notes_on_the_results": {"notes": ["The remaining notes are on the crystal's structure and ground state.", "Learned potentials relaxed some other structures of this formula and put them higher, and DFT didn't calculate them, so one may still be lower.", "In r²SCAN, a gap as narrow as this crystal's is often half the real one, or less."]}, "run_times": {"this_property": ["Our DFT code, r²SCAN single point with Bader charges (15 atoms, 144 k-points): 79 s on 4 vCPUs (Intel Xeon)."]}}